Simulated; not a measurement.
{"series": "Thermal ALD from Ni(tmeda)Cl2 and Al(CH3)3 and then H2", "what_changes": "the film or its face", "about": "These values are gathered from the members' own records, and the series may have further members that aren't given here. A pair of members is compared in the methods that have both. The methods disagree on it if two put it in opposite orders, each by more than any stated margin, and it's otherwise too close to tell if one is within that margin. Signs are counted likewise. A percentage is null where the mean size is within the margin. Agreement between methods doesn't show that they're right.", "quantities": [{"quantity": "the lowest temperature at which one dose of the precursor by itself leaves a C atom a nm² in broken ligands, in K", "methods_and_checks": ["Our own mean-field simulations of thermal ALD on one face of the film, every 25 °C from 50 to 650 °C, with rate constants from plane-wave DFT: rev-vdW-DF2's structures and vibrations, and each functional's single points. Doses are 10 Pa of the precursor for 2 s and 100 Pa of each co-reactant for 10 s. optB88-vdW is close kin to rev-vdW-DF2, and RPBE has no dispersion, which can give a molecule a false barrier to landing. The model has only the film's own surface and buries free carbon only where a quantity says so, so it can miss the decomposition that ends a real window. It assumes that by-products never return, so that an uphill cycle can run, that a dose of Si or B limits itself, and that just one layer of a compound film can react in a cycle, and mixes freely. It also assumes that H and a co-reactant's own species don't crowd the precursor's, though in DFT's layers they do. Many windows rest on that, so a note gives rev-vdW-DF2's value with shared crowding where it differs. Each cycle has its own list of steps, whose choice can change a carbon-bearing precursor's growth hundreds of times, and decide whether there is any. A full layer can jam, since a step's products need their whole size in it, which can give a false lack of growth. Growth can be very sensitive to those sizes: making one residue 7% smaller cut one cycle's a hundredfold, and giving fragments that differ only in H their own sizes, in place of one, moved some onsets by over 200 K, in several functionals alike. Growth counts as the film's where it's near its composition, the precursor doesn't go on depositing with its residues, and no one foreign solid stays favoured, with over one atom a nm² of its foreign elements on the face, through all the doses (in unlimited growth, the precursor's) of the last cycle, or of most of the last ones where they swing. One usually is after some dose, so a real film may be impure. Growth doesn't count as self-limited where a longer dose of the precursor, or of a co-reactant with Al or Zn, was found to raise the deposit steeply, to several layers. All four functionals put every checked deposition from a halide, a carbonyl or RuO4 too far uphill, by about half of its enthalpy's mean size, so a lack of growth, or etching, may be false even where they agree. This model missed our pass mark against published processes (70% of each outcome right, and temperatures within 50 K, better than guessing their median and 75% in order). So did an earlier version, whose cases guided its changes. It ran at its own doses, on flat faces, and is fitted to no case, but wasn't built blind to any. Growth counted, self-limited or not, at any temperature that the paper tried, unless one foreign solid stayed favoured. The figures are rev-vdW-DF2's. Its new cases are too few for a pass. Of 6 processes that grew the metal, it grew it in 3, but all of those are just old cases with one more dose. In 6 that grew an oxide or a nitride, it grew no metal, but nothing else either. For 7 precursors, its temperatures of decomposition were a mean 219 K from the published ones (42% of the absolute temperature; +162 K with its sign), or 120 K (23%; +40 K) if their carbon can become graphite, against 85 K for guessing their median. Many of the published ones are only upper bounds, and one is disputed. On the old cases, which are no test of the changes, it grew the metal in 19 of the 24 that did (RPBE in 4, and rev-vdW-DF2 in 2 if every adsorbate crowds every other), and wrongly in 3 of the 11 that didn't. It was off by 78 K (16%; +58 K) in 18 lowest reported temperatures of growth, against 47 K for guessing, and by 267 K (50%; +255 K) in 8 of decomposition, or 126 K (24%; +37 K) with graphite, against 86 K. Temperatures outside 50 to 650 °C count as those ends, and without graphite 9 of the 15 precursors didn't decompose below 650 °C. Most of the processes that grew the metal burn the ligands of Ru, Rh or Ir, and none confirms the model's growth from a chloride, or of a silicide or an aluminide. The model also missed our pass mark on published processes for Co, Cu, Ni, Pt, W and four nitrides, with no silicide or aluminide among them. They were listed beforehand, but the model was then changed after runs on closely related cycles, and a few weren't calculated. In rev-vdW-DF2 it grew the metal in 13 of 15 that did (7 if every adsorbate crowds every other, and 4 in RPBE), though two of those were only a Cu precursor's own decomposition. The count stayed at 13 until more of nitrogen's steps were added, which made it 14, but that came after these results had been seen, so the gain is no test. It grew the metal in just 2 of 12 more that had been set aside as poorer tests. It grew a conducting nitride in 2 of 10 that did, and only from 450 °C. Of 28 that gave an oxide, another nitride or nothing, it wrongly grew the conductor in 11 (4 with that crowding), and nothing in 14. With O₂ or O₃ as the only co-reactant, all 12 processes of Co, Cu, Ni and W really gave oxides, but it gave the metal in 7. It was off by a mean 122 K (23% of the absolute temperature; +89 K with its sign) in 11 lowest reported temperatures of growth, most of all on the nitrides, against 79 K for guessing their median. In 11 temperatures of decomposition, many only bounds and none on Cu or Ni, it was off by 264 K (51%; +264 K), or 135 K (26%; +84 K) with graphite, against 66 K. Those figures count as 650 °C the 2 that didn't grow below that, and the 7 that didn't decompose (1 with graphite)."], "members": [{"member": "NiAl(100)", "note": "None up to 923 K in RPBE. Perhaps lower in rev-vdW-DF2 and r²SCAN+rVV10. Any metal from the precursor by itself grows at this compound face's rates, though it would soon cover the face, so such growth may be false. As the precursor lands, a ligand already lets go of much of its hold on the metal, so its binding includes that, and its first barriers aren't those of the whole molecule. Whether a search finds such a form is partly chance, and can make similar precursors' binding differ by over 2 eV. The precursor's carbon has no sink in the model's main runs, so any that stays shuts the face, and limits the growth by assumption. A lack of deposition by the precursor alone, or a window's upper end, is therefore no sign that it's stable. In the other limit, if its carbon can also become graphite with no barrier, which may be too easy, the precursor alone first goes on depositing at 350 °C in rev-vdW-DF2. Only bare C atoms and chains become graphite, so any other fragments can jam the face, and delay that by over 100 K. Each functional takes free Ni(tmeda)Cl2 at its own lowest spin, with 0 unpaired electrons in rev-vdW-DF2, but 2 in r²SCAN+rVV10 and 2 in RPBE. On the face they all began from rev-vdW-DF2's spin, so one that favours another may bind it too weakly, by up to several tenths of an eV. Near or below the simulated amounts of C*, DFT's layers rebuild the face or react, so their saturation is unsure, and a real face may go on reacting.", "rev-vdW-DF2": 323.0, "r²SCAN+rVV10": 323.0, "optB88-vdW": 348.0}, {"member": "NiAl(110)", "note": "With shared crowding, 598 K. The precursor's carbon has no sink in the model's main runs, so any that stays shuts the face, and limits the growth by assumption. A lack of deposition by the precursor alone, or a window's upper end, is therefore no sign that it's stable. In the other limit, if its carbon can also become graphite with no barrier, which may be too easy, the precursor alone first goes on depositing at 425 °C in rev-vdW-DF2. Only bare C atoms and chains become graphite, so any other fragments can jam the face, and delay that by over 100 K. Each functional takes free Ni(tmeda)Cl2 at its own lowest spin, with 0 unpaired electrons in rev-vdW-DF2, but 2 in r²SCAN+rVV10 and 2 in RPBE. On the face they all began from rev-vdW-DF2's spin, so one that favours another may bind it too weakly, by up to several tenths of an eV.", "rev-vdW-DF2": 448.0, "r²SCAN+rVV10": 348.0, "optB88-vdW": 648.0, "RPBE": 898.0}, {"member": "Ni₂Al₃(10-11)", "note": "None up to 923 K in rev-vdW-DF2, r²SCAN+rVV10, optB88-vdW and RPBE. As the precursor lands, a ligand already lets go of much of its hold on the metal, so its binding includes that, and its first barriers aren't those of the whole molecule. Whether a search finds such a form is partly chance, and can make similar precursors' binding differ by over 2 eV. The precursor's carbon has no sink in the model's main runs, so any that stays shuts the face, and limits the growth by assumption. A lack of deposition by the precursor alone, or a window's upper end, is therefore no sign that it's stable. In the other limit, if its carbon can also become graphite with no barrier, which may be too easy, the precursor alone still stops up to 650 °C in rev-vdW-DF2. Other residues, or fragments that don't reach bare C, can still shut the face, so that is no sign of stability either. Each functional takes free Ni(tmeda)Cl2 at its own lowest spin, with 0 unpaired electrons in rev-vdW-DF2, but 2 in r²SCAN+rVV10 and 2 in RPBE. On the face they all began from rev-vdW-DF2's spin, so one that favours another may bind it too weakly, by up to several tenths of an eV."}], "agreement": {"margin": 25.0, "all methods but RPBE": {"on_each_member's_sign": {"agree": 2, "disagree": 0}, "on_each_pair's_order": {"agree": 0, "disagree": 0, "too_close_to_tell": 1}}, "all methods": {"on_each_member's_sign": {"agree": 2, "disagree": 0}, "on_each_pair's_order": {"agree": 0, "disagree": 0, "too_close_to_tell": 1}}, "r²SCAN+rVV10 against rev-vdW-DF2": {"on_each_member's_sign": {"agree": 2, "disagree": 0}, "on_each_pair's_order": {"agree": 0, "disagree": 0, "too_close_to_tell": 1}, "mean_difference": -50.0, "mean_absolute_difference_as_percent_of_the_mean_size": 13.0, "mean_absolute_difference_in_changes_between_members_as_percent_of_their_mean_size": 80.0}, "optB88-vdW against rev-vdW-DF2": {"on_each_member's_sign": {"agree": 2, "disagree": 0}, "on_each_pair's_order": {"agree": 1, "disagree": 0}, "mean_difference": 112.0, "mean_absolute_difference_as_percent_of_the_mean_size": 29.2, "mean_absolute_difference_in_changes_between_members_as_percent_of_their_mean_size": 140.0}}}, {"quantity": "the lowest temperature at which the precursor by itself goes on depositing if its carbon can also become graphite with no barrier, in K", "methods_and_checks": ["Our own mean-field simulations of thermal ALD on one face of the film, every 25 °C from 50 to 650 °C, with rate constants from plane-wave DFT: rev-vdW-DF2's structures and vibrations, and each functional's single points. Doses are 10 Pa of the precursor for 2 s and 100 Pa of each co-reactant for 10 s. optB88-vdW is close kin to rev-vdW-DF2, and RPBE has no dispersion, which can give a molecule a false barrier to landing. The model has only the film's own surface and buries free carbon only where a quantity says so, so it can miss the decomposition that ends a real window. It assumes that by-products never return, so that an uphill cycle can run, that a dose of Si or B limits itself, and that just one layer of a compound film can react in a cycle, and mixes freely. It also assumes that H and a co-reactant's own species don't crowd the precursor's, though in DFT's layers they do. Many windows rest on that, so a note gives rev-vdW-DF2's value with shared crowding where it differs. Each cycle has its own list of steps, whose choice can change a carbon-bearing precursor's growth hundreds of times, and decide whether there is any. A full layer can jam, since a step's products need their whole size in it, which can give a false lack of growth. Growth can be very sensitive to those sizes: making one residue 7% smaller cut one cycle's a hundredfold, and giving fragments that differ only in H their own sizes, in place of one, moved some onsets by over 200 K, in several functionals alike. Growth counts as the film's where it's near its composition, the precursor doesn't go on depositing with its residues, and no one foreign solid stays favoured, with over one atom a nm² of its foreign elements on the face, through all the doses (in unlimited growth, the precursor's) of the last cycle, or of most of the last ones where they swing. One usually is after some dose, so a real film may be impure. Growth doesn't count as self-limited where a longer dose of the precursor, or of a co-reactant with Al or Zn, was found to raise the deposit steeply, to several layers. All four functionals put every checked deposition from a halide, a carbonyl or RuO4 too far uphill, by about half of its enthalpy's mean size, so a lack of growth, or etching, may be false even where they agree. This model missed our pass mark against published processes (70% of each outcome right, and temperatures within 50 K, better than guessing their median and 75% in order). So did an earlier version, whose cases guided its changes. It ran at its own doses, on flat faces, and is fitted to no case, but wasn't built blind to any. Growth counted, self-limited or not, at any temperature that the paper tried, unless one foreign solid stayed favoured. The figures are rev-vdW-DF2's. Its new cases are too few for a pass. Of 6 processes that grew the metal, it grew it in 3, but all of those are just old cases with one more dose. In 6 that grew an oxide or a nitride, it grew no metal, but nothing else either. For 7 precursors, its temperatures of decomposition were a mean 219 K from the published ones (42% of the absolute temperature; +162 K with its sign), or 120 K (23%; +40 K) if their carbon can become graphite, against 85 K for guessing their median. Many of the published ones are only upper bounds, and one is disputed. On the old cases, which are no test of the changes, it grew the metal in 19 of the 24 that did (RPBE in 4, and rev-vdW-DF2 in 2 if every adsorbate crowds every other), and wrongly in 3 of the 11 that didn't. It was off by 78 K (16%; +58 K) in 18 lowest reported temperatures of growth, against 47 K for guessing, and by 267 K (50%; +255 K) in 8 of decomposition, or 126 K (24%; +37 K) with graphite, against 86 K. Temperatures outside 50 to 650 °C count as those ends, and without graphite 9 of the 15 precursors didn't decompose below 650 °C. Most of the processes that grew the metal burn the ligands of Ru, Rh or Ir, and none confirms the model's growth from a chloride, or of a silicide or an aluminide. The model also missed our pass mark on published processes for Co, Cu, Ni, Pt, W and four nitrides, with no silicide or aluminide among them. They were listed beforehand, but the model was then changed after runs on closely related cycles, and a few weren't calculated. In rev-vdW-DF2 it grew the metal in 13 of 15 that did (7 if every adsorbate crowds every other, and 4 in RPBE), though two of those were only a Cu precursor's own decomposition. The count stayed at 13 until more of nitrogen's steps were added, which made it 14, but that came after these results had been seen, so the gain is no test. It grew the metal in just 2 of 12 more that had been set aside as poorer tests. It grew a conducting nitride in 2 of 10 that did, and only from 450 °C. Of 28 that gave an oxide, another nitride or nothing, it wrongly grew the conductor in 11 (4 with that crowding), and nothing in 14. With O₂ or O₃ as the only co-reactant, all 12 processes of Co, Cu, Ni and W really gave oxides, but it gave the metal in 7. It was off by a mean 122 K (23% of the absolute temperature; +89 K with its sign) in 11 lowest reported temperatures of growth, most of all on the nitrides, against 79 K for guessing their median. In 11 temperatures of decomposition, many only bounds and none on Cu or Ni, it was off by 264 K (51%; +264 K), or 135 K (26%; +84 K) with graphite, against 66 K. Those figures count as 650 °C the 2 that didn't grow below that, and the 7 that didn't decompose (1 with graphite)."], "members": [{"member": "NiAl(100)", "note": "With shared crowding, 648 K. Any metal from the precursor by itself grows at this compound face's rates, though it would soon cover the face, so such growth may be false. As the precursor lands, a ligand already lets go of much of its hold on the metal, so its binding includes that, and its first barriers aren't those of the whole molecule. Whether a search finds such a form is partly chance, and can make similar precursors' binding differ by over 2 eV. The precursor's carbon has no sink in the model's main runs, so any that stays shuts the face, and limits the growth by assumption. A lack of deposition by the precursor alone, or a window's upper end, is therefore no sign that it's stable. In the other limit, if its carbon can also become graphite with no barrier, which may be too easy, the precursor alone first goes on depositing at 350 °C in rev-vdW-DF2. Only bare C atoms and chains become graphite, so any other fragments can jam the face, and delay that by over 100 K. Each functional takes free Ni(tmeda)Cl2 at its own lowest spin, with 0 unpaired electrons in rev-vdW-DF2, but 2 in r²SCAN+rVV10 and 2 in RPBE. On the face they all began from rev-vdW-DF2's spin, so one that favours another may bind it too weakly, by up to several tenths of an eV. Near or below the simulated amounts of C*, DFT's layers rebuild the face or react, so their saturation is unsure, and a real face may go on reacting.", "rev-vdW-DF2": 623.0, "r²SCAN+rVV10": 648.0, "optB88-vdW": 623.0, "RPBE": 848.0}, {"member": "NiAl(110)", "note": "With shared crowding, 723 K. The precursor's carbon has no sink in the model's main runs, so any that stays shuts the face, and limits the growth by assumption. A lack of deposition by the precursor alone, or a window's upper end, is therefore no sign that it's stable. In the other limit, if its carbon can also become graphite with no barrier, which may be too easy, the precursor alone first goes on depositing at 425 °C in rev-vdW-DF2. Only bare C atoms and chains become graphite, so any other fragments can jam the face, and delay that by over 100 K. Each functional takes free Ni(tmeda)Cl2 at its own lowest spin, with 0 unpaired electrons in rev-vdW-DF2, but 2 in r²SCAN+rVV10 and 2 in RPBE. On the face they all began from rev-vdW-DF2's spin, so one that favours another may bind it too weakly, by up to several tenths of an eV.", "rev-vdW-DF2": 698.0, "r²SCAN+rVV10": 773.0, "optB88-vdW": 698.0, "RPBE": 873.0}, {"member": "Ni₂Al₃(10-11)", "note": "No temperature can be given in rev-vdW-DF2, r²SCAN+rVV10, optB88-vdW and RPBE. As the precursor lands, a ligand already lets go of much of its hold on the metal, so its binding includes that, and its first barriers aren't those of the whole molecule. Whether a search finds such a form is partly chance, and can make similar precursors' binding differ by over 2 eV. The precursor's carbon has no sink in the model's main runs, so any that stays shuts the face, and limits the growth by assumption. A lack of deposition by the precursor alone, or a window's upper end, is therefore no sign that it's stable. In the other limit, if its carbon can also become graphite with no barrier, which may be too easy, the precursor alone still stops up to 650 °C in rev-vdW-DF2. Other residues, or fragments that don't reach bare C, can still shut the face, so that is no sign of stability either. Each functional takes free Ni(tmeda)Cl2 at its own lowest spin, with 0 unpaired electrons in rev-vdW-DF2, but 2 in r²SCAN+rVV10 and 2 in RPBE. On the face they all began from rev-vdW-DF2's spin, so one that favours another may bind it too weakly, by up to several tenths of an eV."}], "agreement": {"margin": 25.0, "all methods but RPBE": {"on_each_member's_sign": {"agree": 2, "disagree": 0}, "on_each_pair's_order": {"agree": 1, "disagree": 0}}, "all methods": {"on_each_member's_sign": {"agree": 2, "disagree": 0}, "on_each_pair's_order": {"agree": 0, "disagree": 0, "too_close_to_tell": 1}}, "r²SCAN+rVV10 against rev-vdW-DF2": {"on_each_member's_sign": {"agree": 2, "disagree": 0}, "on_each_pair's_order": {"agree": 1, "disagree": 0}, "mean_difference": 50.0, "mean_absolute_difference_as_percent_of_the_mean_size": 7.6, "mean_absolute_difference_in_changes_between_members_as_percent_of_their_mean_size": 66.7}, "optB88-vdW against rev-vdW-DF2": {"on_each_member's_sign": {"agree": 2, "disagree": 0}, "on_each_pair's_order": {"agree": 1, "disagree": 0}, "mean_difference": 0.0, "mean_absolute_difference_as_percent_of_the_mean_size": 0.0, "mean_absolute_difference_in_changes_between_members_as_percent_of_their_mean_size": 0.0}, "RPBE against rev-vdW-DF2": {"on_each_member's_sign": {"agree": 2, "disagree": 0}, "on_each_pair's_order": {"agree": 0, "disagree": 0, "too_close_to_tell": 1}, "mean_difference": 200.0, "mean_absolute_difference_as_percent_of_the_mean_size": 30.3, "mean_absolute_difference_in_changes_between_members_as_percent_of_their_mean_size": 66.7}}}, {"quantity": "the width of the film's window of self-limited growth up to 400 °C, in K (25 for each temperature in it)", "methods_and_checks": ["Our own mean-field simulations of thermal ALD on one face of the film, every 25 °C from 50 to 650 °C, with rate constants from plane-wave DFT: rev-vdW-DF2's structures and vibrations, and each functional's single points. Doses are 10 Pa of the precursor for 2 s and 100 Pa of each co-reactant for 10 s. optB88-vdW is close kin to rev-vdW-DF2, and RPBE has no dispersion, which can give a molecule a false barrier to landing. The model has only the film's own surface and buries free carbon only where a quantity says so, so it can miss the decomposition that ends a real window. It assumes that by-products never return, so that an uphill cycle can run, that a dose of Si or B limits itself, and that just one layer of a compound film can react in a cycle, and mixes freely. It also assumes that H and a co-reactant's own species don't crowd the precursor's, though in DFT's layers they do. Many windows rest on that, so a note gives rev-vdW-DF2's value with shared crowding where it differs. Each cycle has its own list of steps, whose choice can change a carbon-bearing precursor's growth hundreds of times, and decide whether there is any. A full layer can jam, since a step's products need their whole size in it, which can give a false lack of growth. Growth can be very sensitive to those sizes: making one residue 7% smaller cut one cycle's a hundredfold, and giving fragments that differ only in H their own sizes, in place of one, moved some onsets by over 200 K, in several functionals alike. Growth counts as the film's where it's near its composition, the precursor doesn't go on depositing with its residues, and no one foreign solid stays favoured, with over one atom a nm² of its foreign elements on the face, through all the doses (in unlimited growth, the precursor's) of the last cycle, or of most of the last ones where they swing. One usually is after some dose, so a real film may be impure. Growth doesn't count as self-limited where a longer dose of the precursor, or of a co-reactant with Al or Zn, was found to raise the deposit steeply, to several layers. All four functionals put every checked deposition from a halide, a carbonyl or RuO4 too far uphill, by about half of its enthalpy's mean size, so a lack of growth, or etching, may be false even where they agree. This model missed our pass mark against published processes (70% of each outcome right, and temperatures within 50 K, better than guessing their median and 75% in order). So did an earlier version, whose cases guided its changes. It ran at its own doses, on flat faces, and is fitted to no case, but wasn't built blind to any. Growth counted, self-limited or not, at any temperature that the paper tried, unless one foreign solid stayed favoured. The figures are rev-vdW-DF2's. Its new cases are too few for a pass. Of 6 processes that grew the metal, it grew it in 3, but all of those are just old cases with one more dose. In 6 that grew an oxide or a nitride, it grew no metal, but nothing else either. For 7 precursors, its temperatures of decomposition were a mean 219 K from the published ones (42% of the absolute temperature; +162 K with its sign), or 120 K (23%; +40 K) if their carbon can become graphite, against 85 K for guessing their median. Many of the published ones are only upper bounds, and one is disputed. On the old cases, which are no test of the changes, it grew the metal in 19 of the 24 that did (RPBE in 4, and rev-vdW-DF2 in 2 if every adsorbate crowds every other), and wrongly in 3 of the 11 that didn't. It was off by 78 K (16%; +58 K) in 18 lowest reported temperatures of growth, against 47 K for guessing, and by 267 K (50%; +255 K) in 8 of decomposition, or 126 K (24%; +37 K) with graphite, against 86 K. Temperatures outside 50 to 650 °C count as those ends, and without graphite 9 of the 15 precursors didn't decompose below 650 °C. Most of the processes that grew the metal burn the ligands of Ru, Rh or Ir, and none confirms the model's growth from a chloride, or of a silicide or an aluminide. The model also missed our pass mark on published processes for Co, Cu, Ni, Pt, W and four nitrides, with no silicide or aluminide among them. They were listed beforehand, but the model was then changed after runs on closely related cycles, and a few weren't calculated. In rev-vdW-DF2 it grew the metal in 13 of 15 that did (7 if every adsorbate crowds every other, and 4 in RPBE), though two of those were only a Cu precursor's own decomposition. The count stayed at 13 until more of nitrogen's steps were added, which made it 14, but that came after these results had been seen, so the gain is no test. It grew the metal in just 2 of 12 more that had been set aside as poorer tests. It grew a conducting nitride in 2 of 10 that did, and only from 450 °C. Of 28 that gave an oxide, another nitride or nothing, it wrongly grew the conductor in 11 (4 with that crowding), and nothing in 14. With O₂ or O₃ as the only co-reactant, all 12 processes of Co, Cu, Ni and W really gave oxides, but it gave the metal in 7. It was off by a mean 122 K (23% of the absolute temperature; +89 K with its sign) in 11 lowest reported temperatures of growth, most of all on the nitrides, against 79 K for guessing their median. In 11 temperatures of decomposition, many only bounds and none on Cu or Ni, it was off by 264 K (51%; +264 K), or 135 K (26%; +84 K) with graphite, against 66 K. Those figures count as 650 °C the 2 that didn't grow below that, and the 7 that didn't decompose (1 with graphite)."], "members": [{"member": "NiAl(100)", "note": "Any metal from the precursor by itself grows at this compound face's rates, though it would soon cover the face, so such growth may be false. As the precursor lands, a ligand already lets go of much of its hold on the metal, so its binding includes that, and its first barriers aren't those of the whole molecule. Whether a search finds such a form is partly chance, and can make similar precursors' binding differ by over 2 eV. The precursor's carbon has no sink in the model's main runs, so any that stays shuts the face, and limits the growth by assumption. A lack of deposition by the precursor alone, or a window's upper end, is therefore no sign that it's stable. In the other limit, if its carbon can also become graphite with no barrier, which may be too easy, the precursor alone first goes on depositing at 350 °C in rev-vdW-DF2. Only bare C atoms and chains become graphite, so any other fragments can jam the face, and delay that by over 100 K. Each functional takes free Ni(tmeda)Cl2 at its own lowest spin, with 0 unpaired electrons in rev-vdW-DF2, but 2 in r²SCAN+rVV10 and 2 in RPBE. On the face they all began from rev-vdW-DF2's spin, so one that favours another may bind it too weakly, by up to several tenths of an eV. At 400 °C in rev-vdW-DF2 the cycles don't settle, but swing, and their mean is given. Such swings need the model's uniform layer, and may not be real. In rev-vdW-DF2 at 400 °C a dose converts or removes nearly all of the main solid in the one layer within reach, so with a deeper reach it might go on. Near or below the simulated amounts of C*, DFT's layers rebuild the face or react, so their saturation is unsure, and a real face may go on reacting.", "rev-vdW-DF2": 0.0, "r²SCAN+rVV10": 0.0, "optB88-vdW": 0.0, "RPBE": 0.0}, {"member": "NiAl(110)", "note": "The precursor's carbon has no sink in the model's main runs, so any that stays shuts the face, and limits the growth by assumption. A lack of deposition by the precursor alone, or a window's upper end, is therefore no sign that it's stable. In the other limit, if its carbon can also become graphite with no barrier, which may be too easy, the precursor alone first goes on depositing at 425 °C in rev-vdW-DF2. Only bare C atoms and chains become graphite, so any other fragments can jam the face, and delay that by over 100 K. Each functional takes free Ni(tmeda)Cl2 at its own lowest spin, with 0 unpaired electrons in rev-vdW-DF2, but 2 in r²SCAN+rVV10 and 2 in RPBE. On the face they all began from rev-vdW-DF2's spin, so one that favours another may bind it too weakly, by up to several tenths of an eV. ", "rev-vdW-DF2": 0.0, "r²SCAN+rVV10": 0.0, "optB88-vdW": 0.0, "RPBE": 0.0}, {"member": "Ni₂Al₃(10-11)", "note": "As the precursor lands, a ligand already lets go of much of its hold on the metal, so its binding includes that, and its first barriers aren't those of the whole molecule. Whether a search finds such a form is partly chance, and can make similar precursors' binding differ by over 2 eV. The precursor's carbon has no sink in the model's main runs, so any that stays shuts the face, and limits the growth by assumption. A lack of deposition by the precursor alone, or a window's upper end, is therefore no sign that it's stable. In the other limit, if its carbon can also become graphite with no barrier, which may be too easy, the precursor alone still stops up to 650 °C in rev-vdW-DF2. Other residues, or fragments that don't reach bare C, can still shut the face, so that is no sign of stability either. Each functional takes free Ni(tmeda)Cl2 at its own lowest spin, with 0 unpaired electrons in rev-vdW-DF2, but 2 in r²SCAN+rVV10 and 2 in RPBE. On the face they all began from rev-vdW-DF2's spin, so one that favours another may bind it too weakly, by up to several tenths of an eV. In rev-vdW-DF2 at 325 to 400 °C a dose converts or removes nearly all of the main solid in the one layer within reach, so with a deeper reach it might go on.", "rev-vdW-DF2": 0.0, "r²SCAN+rVV10": 0.0, "optB88-vdW": 0.0, "RPBE": 0.0}], "agreement": {"margin": 25.0, "all methods but RPBE": {"on_each_member's_sign": {"agree": 0, "disagree": 0, "too_close_to_tell": 3}, "on_each_pair's_order": {"agree": 0, "disagree": 0, "too_close_to_tell": 3}}, "all methods": {"on_each_member's_sign": {"agree": 0, "disagree": 0, "too_close_to_tell": 3}, "on_each_pair's_order": {"agree": 0, "disagree": 0, "too_close_to_tell": 3}}, "r²SCAN+rVV10 against rev-vdW-DF2": {"on_each_member's_sign": {"agree": 0, "disagree": 0, "too_close_to_tell": 3}, "on_each_pair's_order": {"agree": 0, "disagree": 0, "too_close_to_tell": 3}, "mean_difference": 0.0, "mean_absolute_difference_as_percent_of_the_mean_size": null, "mean_absolute_difference_in_changes_between_members_as_percent_of_their_mean_size": null}, "optB88-vdW against rev-vdW-DF2": {"on_each_member's_sign": {"agree": 0, "disagree": 0, "too_close_to_tell": 3}, "on_each_pair's_order": {"agree": 0, "disagree": 0, "too_close_to_tell": 3}, "mean_difference": 0.0, "mean_absolute_difference_as_percent_of_the_mean_size": null, "mean_absolute_difference_in_changes_between_members_as_percent_of_their_mean_size": null}, "RPBE against rev-vdW-DF2": {"on_each_member's_sign": {"agree": 0, "disagree": 0, "too_close_to_tell": 3}, "on_each_pair's_order": {"agree": 0, "disagree": 0, "too_close_to_tell": 3}, "mean_difference": 0.0, "mean_absolute_difference_as_percent_of_the_mean_size": null, "mean_absolute_difference_in_changes_between_members_as_percent_of_their_mean_size": null}}}]}